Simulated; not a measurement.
{"formula": "La10In3As3", "space_group": "P-62m", "property": "magnetic ordering temperature, exchange couplings and magnons", "method": {"name": "r²SCAN linear response, with a classical Monte Carlo", "program": "The DFT code and UppASD 6.0.2"}, "notes": ["The spins are turned slightly, with all the electrons free to relax, and the energy is mapped on E = −Σ J e·e over pairs of unit vectors, so a positive J favours parallel spins.", "The response is on a k-mesh of 216 points, with 172 empty bands and a smearing of 0.1 eV.", "The model leaves out anisotropy, which can hold a collinear order against a small gain.", "The Curie–Weiss temperature is much rougher than an ordering temperature, and can have the wrong sign where couplings compete.", "A coupling's neighbours are the number of such pairs that an atom of its first site has, on average.", "An element's sites are numbered as they come in the structure."], "caution": "Some of these results are doubtful; see the notes after them.", "values": {"curie_temperature_K": null, "mean_field_temperature_K": null, "curie_weiss_temperature_K": 11, "model_keeps_the_order": false, "magnon_bandwidth_meV": null, "mean_spins_with_what_they_induce_μB": {"La2": 0.17}, "chief_couplings": [{"pair": "La2–La2", "distance_Å": 3.94, "neighbours": 2, "J_meV": 1.03}, {"pair": "La2–La2", "distance_Å": 6.18, "neighbours": 4, "J_meV": 0.05}, {"pair": "La2–La2", "distance_Å": 6.85, "neighbours": 2, "J_meV": 0.19}, {"pair": "La2–La2", "distance_Å": 7.9, "neighbours": 4, "J_meV": 0.17}, {"pair": "La2–La2", "distance_Å": 9.22, "neighbours": 8, "J_meV": -0.03}, {"pair": "La2–La2", "distance_Å": 10.07, "neighbours": 4, "J_meV": -0.09}]}, "structure": {"cell": {"a": 9.268, "c": 6.846}, "sites": [["La", "3f", 0.2498, 0, 0], ["La", "3g", 0.7546, 0, 0.5], ["La", "4h", "1/3", "2/3", 0.2748], ["In", "3f", 0.6058, 0, 0], ["As", "3g", 0.3784, 0, 0.5]], "relaxed_in": "r²SCAN", "starting_structure": "a guess, made by putting other elements into a known structure and scaling its cell"}, "ground_state": {"method": "r²SCAN", "program": "dft", "energy_above_hull_meV_per_atom": 108, "magnetic_order": "ferromagnetic", "kind_of_order_is_decided_in_this_method": false}, "notes_on_the_results": {"notes": ["No d or f shell in it has a moment of over 0.25 μB, so the model takes the atoms with the largest moments for its spins. Such moments needn't act as rigid spins, so its temperatures may be far off.", "In this calculation it is a metal.", "All of one atom's couplings add up to: La2 +2.71 meV. The model fades them out between 7 and 14 Å, and each sum is of the faded ones, though the chief couplings are given whole.", "Cooled in UppASD, the model ends in a spiral with a period of about 14 Å, 0.28 meV per spin below this order. That gain is 17.0% of the cooled state's energy. In that state the La2–La2 pairs at 6.18 Å that are parallel in this order have a mean cosine of −0.50, and the La2–La2 pairs at 10.07 Å that are parallel in this order have a mean cosine of −0.50.", "In a classical Monte Carlo (UppASD) the cooled state orders at 5.1 K, against 13 K in mean field. Since that state isn't the collinear order that was calculated, neither of its temperatures is given as a value. Couplings from small turns may not hold so far from the calculated order, so they suggest only that turning some spins would lower it. Moments this small change their size as they turn, which the model leaves out, so the temperatures may be wrong by a factor of two or more.", "The remaining notes are on the crystal's structure and ground state.", "The magnetic order is undecided, since a rougher run with opposed spins, which are slight within the atomic spheres, ended near or below parallel spins and wasn't followed up. DFT often gives a metal weak moments that the real one lacks, so this one's may not be real."]}, "run_times": {"this_property": ["r²SCAN single point (16 atoms, 36 k-points, spin-polarised, light settings): 49 s on 4 vCPUs (Intel Xeon).", "r²SCAN single point with exchange couplings (16 atoms, 216 k-points, spin-polarised): 42 min on 16 vCPUs (Intel Xeon).", "UppASD, classical Heisenberg Monte Carlo temperature scan with the model's ground state (3 spins and 93 couplings per cell, supercells of some thousands of spins): 43 s on 16 vCPUs (AMD EPYC).", "Together these used 11 vCPU-hours."]}}